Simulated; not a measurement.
{"formula": "Mg3Au4Ga7", "space_group": "C2/m", "property": "plasma frequency and Fermi velocity", "method": {"name": "r²SCAN", "program": "The DFT code and BoltzTraP2 26.3.1", "known_error": "In our tests on 28 metals, its plasma frequencies missed the measured ones by 13% in the median and were mostly too high, most of all in the magnets Fe and FeSn, at 1.7 and 2.6 times the measured."}, "notes": ["BoltzTraP2 interpolated the bands from 4698 irreducible k-points. The sums over the Fermi surface are at 300 K, without spin–orbit coupling. The plasma frequency is Drude's, unscreened. All electrons are taken to have one mean free path λ, which isn't calculated. Correlations that make electrons heavier are left out."], "structure": {"cell": {"a": 15.154, "b": 3.995, "c": 10.062, "beta": 123.46}, "sites": [["Mg", "2a", 0, 0, 0], ["Mg", "4i", 0.3081, 0, 0.3047], ["Au", "4i", 0.1161, 0, 0.8165], ["Au", "4i", 0.3469, 0, 0.7616], ["Ga", "2c", 0, 0, 0.5], ["Ga", "4i", 0.1713, 0, 0.443], ["Ga", "4i", 0.3265, 0, 0.9913], ["Ga", "4i", 0.4787, 0, 0.6706]], "relaxed_in": "r²SCAN", "starting_structure": "a guess, made by putting other elements into a known structure and scaling its cell"}, "values": {"plasma_frequency_eV": 5.56, "rms_fermi_velocity_1e5_m_per_s": 8.55, "resistivity_times_mean_free_path_1e-16_ohm_m2": 14.6, "lowest_plasma_frequency_eV": 4.33, "highest_plasma_frequency_eV": 6.4, "resistivity_times_mean_free_path_along_best_axis_1e-16_ohm_m2": 11.8, "resistivity_times_mean_free_path_along_worst_axis_1e-16_ohm_m2": 21.5}, "ground_state": {"method": "r²SCAN", "program": "dft", "energy_above_hull_meV_per_atom": 87, "magnetic_order": "none"}, "notes_on_the_results": {"notes": ["The plasma frequency is 6.40 eV along b, 5.75 at 9° from a and 4.33 at 9° from the normal to the ab plane, with a root mean square of 5.56. On their own k-mesh, these sums have 0.29 states per eV and atom at the Fermi level.", "The resistivity times λ is 11.8 × 10⁻¹⁶ Ω m² along b, 13.6 at 10° from a and 21.5 at 10° from the normal to the ab plane, with a harmonic mean of 14.6."]}, "run_times": {"this_property": ["r²SCAN single point with band energies, 13 runs (14 atoms, 200 k-points): from 14 s (bands at 85 k-points) to 59 s (bands at 1,174 k-points) on 16 vCPUs, summing to 8.0 min.", "BoltzTraP2, band interpolation and Boltzmann transport, 4 runs (14 atoms, 8 bands): from 8 s (85 irreducible k-points) to 24 s (1,662 irreducible k-points) on 4 vCPUs (AMD EPYC), summing to 61 s.", "BoltzTraP2, band interpolation and Boltzmann transport (14 atoms, 8 bands, 4,698 irreducible k-points): 87 s on 32 vCPUs (AMD EPYC).", "Together these used 3.0 vCPU-hours."]}}